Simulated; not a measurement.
{"reaction": "TiH3Cl + SiH4 → TiH4 + SiH3Cl", "what": "Exchange of ligands in the gas: Cl on Ti changes places with H on the Si of SiH4.", "about": "One reaction of two uncharged molecules in the gas. The first is a precursor for atomic layer or chemical vapour deposition, a fragment of one or the product of its earlier exchanges, and the other a co-reactant, etchant, by-product or radical that it may meet. Such reactions run where doses overlap, and are only analogues of those on a surface. The reaction was listed by rule, so the same pair may react faster in another way, and its molecules may never have been made. Each is taken as a monomer, though some, such as BH3 and many of Al's, dimerise. Formulas show which atoms are joined, and no multiple bonds.", "method": {"program": "PySCF 2.15.1, in Gaussian basis sets with density fitting. Elements beyond Kr have scalar-relativistic core potentials, and lighter ones no relativity.", "search": "The learned potential OrbMol-v2 searched each molecule's shapes, conformers and spins. It sought the path from random guesses with the bonds half made, and by drawing the free molecules together, and followed each saddle down on both sides. Isomers of one complex are taken to interconvert freely.", "structures": "The lowest few forms of each molecule and the lowest path's saddles were relaxed in ωB97X-D3(BJ), in def2-TZVP with def2-SVP on C and H. So were that path's intermediates, and the reactants' complex and the deepest one where the potential binds them by over 34 kJ/mol, in one whole spin. That functional also gave the harmonic vibrations (by finite differences), the dipoles, the Mayer bond orders and the Hirshfeld charges, whose free atoms are spherical, spin-restricted Hartree–Fock ones.", "energies": "Single points on those structures in def2-TZVPD, with no counterpoise correction. ωB97M-V is the main method, and each molecule has the spin that is lowest in it. Open shells are unrestricted, and so is a singlet saddle, pair's complex or molecule with a partly filled d shell, where ωB97X-D3(BJ) finds that lower. Those states were tested for stability only in that functional, from which the others start. The d⁰ molecules of Cr, Ru and Os were tested too, unless a doubt says otherwise, but are taken as open shells only where all four functionals prefer that by 8 kJ/mol or more, since exact exchange favours it. Other singlet molecules are restricted and untested. r²SCAN has no exact exchange, and usually puts barriers too low. Spin–orbit coupling is left out, but for the levels of free O, OH and halogen atoms, which are from separate first-order PBE0 runs in our DFT code.", "CCSD(T)": "On restricted Hartree–Fock orbitals with a frozen core, in def2-TZVPP, plus MP2's change on going to def2-QZVPP. It isn't extrapolated to a complete basis. Transition metals' outer s and p shells, and the d shells of Ga to Br and In to I, are correlated in these valence bases with no counterpoise correction, which overbinds their saddles and complexes (by up to 26 kJ/mol, or 39%, in a few tests in MP2).", "thermal_terms": "Ideal gases at 1 bar, of rigid rotors with unscaled harmonic vibrations, each in one conformer. The entropy of modes under about 100 cm⁻¹ is damped by Grimme's formula. All the methods share these terms.", "rates": "Transition-state theory from the free reactants over each saddle, with Eckart's tunnelling. That is in series with their meeting, as hard spheres 5 Å across, and with the products' parting, by detailed balance with such a meeting (or for a single product, with its falling apart at kT/h). They're forward rates, in the limit of high pressure, with any complex in a steady state. An error of 10 kJ/mol changes one eightfold at 300 °C. The shared entropies' error can be tenfold too, and isn't in the spread."}, "known_errors": ["Against measurements on small molecules, ωB97M-V missed three of our five marks. Its reaction enthalpies are off by 7 kJ/mol on average (8%) in 27 cases with no transition metal, which passed, and by 20 (24%) in 14 with one, which missed. Its 16 rates of abstraction are off threefold on average, which passed. Its 12 other rates are off twentyfold, and their changes between like cases by 106%, which missed. The worst are its only two of transition metals: Ti(NMe2)4 with NH3 is ten million times too slow, for no known reason, and Fe(CO)4 with H2, which changes spin, 20,000 times too fast. Its 20 activation energies are off by 7 kJ/mol (42%), which missed. In that order CCSD(T), which lacks that Ti case, is off by 6%, 16%, elevenfold, eightfold and 21%. Four more cases have no calculated rate. Nearly all the rates are of silanes and germanes, and none is of Mo, W, Ru, Rh or Ir, nor of an exchange between centres, a silylation, an addition to an oxo or a transfer of O.", "In 47 random cases with a rate, most of them small, a separate search from other random starts gave one over ten times higher in 1 (2%), by 300,000 times, and over ten times lower in 2.", "DFT refines only the potential's lowest saddle for a stage, unless that fails. "], "molecules": {"TiH3Cl": {"spin": "singlet", "reacting_bonds": ["Ti–Cl 2.17 Å, order 1.12"], "dipole_D": 0.77, "symmetry_number": 3}, "SiH4": {"spin": "singlet", "reacting_bonds": ["Si–H 1.48 Å, order 0.96"], "charges_e": ["Si +0.29"], "dipole_D": 0.0, "symmetry_number": 12}, "TiH4": {"spin": "singlet", "reacting_bonds": ["Ti–H 1.69 Å, order 0.97"], "dipole_D": 0.0, "symmetry_number": 12}, "SiH3Cl": {"spin": "singlet", "reacting_bonds": ["Si–Cl 2.05 Å, order 1.13"], "charges_e": ["Si +0.34"], "dipole_D": 1.34, "symmetry_number": 3}}, "reaction_enthalpy_at_298_K_kJ_mol": {"ωB97M-V": 122.8, "PW6B95-D3(BJ)": 130.0, "PBE0-D3(BJ)": 129.7, "r²SCAN-D4": 137.1, "CCSD(T)": 137.5, "range": "14.7 kJ/mol, 11% of their mean size", "signs": "agree"}, "of_which_zero_point_kJ_mol": -3.5, "reaction_entropy_at_298_K_J_mol_K": -1.3, "ωB97M-V_reaction_free_energy_at_1_bar_kJ_mol": {"100 °C": 123.3, "200 °C": 123.4, "300 °C": 123.4, "400 °C": 123.5}, "paths": [{"whole_spin": "singlet", "tries": 192, "path": "The lowest found. A lower one may exist.", "stages": [{"saddle_between": "the reactants' complex and the products' complex, by descents in DFT", "imaginary_mode_cm-1": "197i", "enthalpy_over_the_free_reactants_at_298_K_kJ_mol": {"ωB97M-V": 93.0, "PW6B95-D3(BJ)": 81.2, "PBE0-D3(BJ)": 78.2, "r²SCAN-D4": 86.9, "CCSD(T)": 89.0, "range": "14.8 kJ/mol, 17% of their mean size", "signs": "agree"}, "of_which_zero_point_kJ_mol": 8.6, "entropy_at_298_K_J_mol_K": -139.5, "parting": ["Ti–Cl 2.42 Å, order 0.53", "Si–H 1.69 Å, order 0.45"], "forming": ["Ti–H 1.76 Å, order 0.48", "Si–Cl 2.27 Å, order 0.70"], "other_bonds_between_the_two": ["Ti–Si 2.60 Å, order 0.39", "Ti–H 2.13 Å, order 0.17"], "charge_on_the_first_reactants_atoms_e": -0.07, "structure_Å": "Ti 0.00 0.00 0.00; Cl -0.33 -1.63 1.76; H 1.67 0.21 0.12; H -0.41 1.59 -0.33; H -0.47 -0.73 -1.48; Si -0.51 0.51 2.50; H 0.61 1.15 1.69; H -1.32 0.58 1.02; H -1.67 1.30 3.00; H 0.19 0.10 3.75"}], "lowest_complexes_found": [{"what": "the reactants' complex", "enthalpy_over_the_free_reactants_at_298_K_kJ_mol": {"ωB97M-V": -22.8, "PW6B95-D3(BJ)": -38.6, "PBE0-D3(BJ)": -45.6, "r²SCAN-D4": -41.2, "range": "22.8 kJ/mol, 62% of their mean size", "signs": "agree"}, "entropy_at_298_K_J_mol_K": -128.8, "parting": ["Ti–Cl 2.20 Å, order 1.06", "Si–H 1.54 Å, order 0.71"], "forming": ["Ti–H 1.99 Å, order 0.25", "Si–Cl 4.17 Å, order 0.00"], "other_bonds_between_the_two": ["Ti–Si 2.51 Å, order 0.55", "Ti–H 2.00 Å, order 0.24", "H–Si 1.90 Å, order 0.30"], "charge_on_the_first_reactants_atoms_e": -0.15}]}], "rates": {"°C": [100, 200, 300, 400], "log10_rate_constant_cm3_per_molecule_and_s": {"ωB97M-V": [-27.0, -23.8, -21.8, -20.4], "PW6B95-D3(BJ)": [-27.7, -23.8, -21.3, -19.8], "PBE0-D3(BJ)": [-27.6, -23.7, -21.3, -19.6], "r²SCAN-D4": [-28.7, -24.6, -22.0, -20.2], "CCSD(T)": [-28.7, -24.6, -22.0, -20.3], "range": [1.7, 0.9, 0.7, 0.8]}, "ωB97M-V_log10_chance_per_collision": [-17.6, -14.5, -12.6, -11.2], "ωB97M-V_limited_at_300_°C_by": "a saddle", "ωB97M-V_tunnelling_factor_at_the_highest_saddle": [1.0, 1.0, 1.0, 1.0]}, "run_times": ["search over shapes, conformers and spins, with the learned potential OrbMol-v2, 4 runs (5 atoms): 12 to 16 s each on 4 vCPUs (AMD EPYC, Intel Xeon).", "ωB97X-D3(BJ) relaxations and vibrations, and single points in four functionals, in PySCF, 4 runs (5 atoms): 24 to 47 s each on 4 vCPUs (AMD EPYC, Intel Xeon).", "search for a reaction's path, with the learned potential OrbMol-v2, 2 runs (10 atoms): 154 to 278 s each on 16 vCPUs (AMD EPYC).", "ωB97X-D3(BJ) saddle search and vibrations, and single points in four functionals, in PySCF (10 atoms): 561 s on 8 vCPUs (AMD EPYC).", "ωB97X-D3(BJ) relaxation of a complex, its vibrations, and single points in four functionals, in PySCF (10 atoms): 236 s on 8 vCPUs (AMD EPYC).", "CCSD(T) in a triple-zeta basis, and MP2 in that and a quadruple-zeta one, in PySCF (10 atoms): 511 s on 8 vCPUs (AMD EPYC).", "CCSD(T) in a triple-zeta basis, and MP2 in that and a quadruple-zeta one, in PySCF, 4 runs (5 atoms): 24 to 74 s each on 4 vCPUs (AMD EPYC)."]}